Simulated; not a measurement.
{"property": "how strain changes a point defect's energies", "host": "rock-salt MgO", "formula": "MgO", "defect": "F on a site of O paired with Ti on a site of Mg", "symbol": "F_O–Ti_Mg", "method": "Plane-wave PAW DFT, in a supercell of 160 sites with one k-point away from Γ, Gaussian smearing of 0.01 eV and no symmetry, at 0 K and without vibrations, dispersion or spin–orbit coupling. Each charge starts from its own lowest site, structure and spin, which a search of many sites, rebonded shapes and random moves had found in r²SCAN and HSE06, without strain and with an older build. HSE06 relaxed the atoms to 0.005 eV/Å without strain, and to 0.01 at each strain of the series. DD-r²SCAN and r²SCAN each moved the atoms again, without strain. Each method has its own lattice and elastic constants, and its cutoff's middle is 510 eV in HSE06, 570 eV in DD-r²SCAN and 570 eV in r²SCAN. DD-r²SCAN is a dielectric-dependent global hybrid on r²SCAN, whose 33.3% of exact exchange is the inverse of r²SCAN's optical permittivity. G₀W₀ gives only the slope of the host's gap, on r²SCAN's orbitals and lattice and among 6×6×6 k-points. Each relaxed cell was searched for lower electronic states, with an open shell's net spin held. A strained one starts from the unstrained structure and magnetic order, so another form may come lower under strain. Dipoles come from the stress less the perfect supercell's, averaged over the defect's own symmetry. Charged formation energies have Kumagai and Oba's correction, with r²SCAN's static permittivity and its slope in the strain. Their dipoles take the band edge's own slope, in place of the program's estimated offset.", "known_error": "Against measurements, and as a share of their mean size, HSE06 missed the volumes of 12 dopants in Si, Ge, GaAs and diamond by 20% on average, the pressure shifts of 16 levels in Si, Ge, GaAs and InP by 19%, and the traceless dipoles of 6 defects in Si and diamond by 26%, with every clear sign right. Most of those levels' shifts are largely the band's own. No other host was checked, and so no oxide or nitride.", "definitions": "Strain and stress are positive in tension. The conventional cell's a lies along x and its b in the plane of x and y, and tensors are listed as xx, yy, zz, yz, xz and xy. The elastic dipole is minus the formation energy's slope in the strain, with the atoms' chemical potentials fixed. The relaxation volume is that energy's slope in the pressure, where 1 Å³ is 6.24 meV/GPa. It's the crystal's change of volume at a fixed number of sites. An atom's listed neighbours are only its nearest, and may leave out bonds that are over about a tenth longer. A charged defect's values depend on where its electrons go, and have the Fermi level tied to the valence band's top unless they name the conduction band. Where a strain splits either edge, dipoles and slopes take its mean, while the series takes the highest valence state and the lowest conduction one. Under biaxial strain the crystal is a film on the named plane with a free face, and under uniaxial stress a bar along the named direction with free sides, both by linear elasticity. Slopes are for the printed orientation under each equivalent plane or direction. The series takes at each sign the one that lowers the energy most, as if the defect could turn. Each charge is oriented and turned by itself, so the difference of two charges' printed slopes needn't be a level's.", "notes": ["At the charge +2: In the search this pair lay above its separated parts at every Fermi level, so it isn't bound, and would last only while they can't move.", "By the search it can also take the charge +3, at which it wasn't strained.", "All the methods share a supercell and k-point that needn't have the host's symmetry. Where an unpaired electron has nearly equal orbitals to choose from, that can pick one or turn the dipole.", "In DD-r²SCAN the program doubted the state or energy of the charge 0 (changed_orbitals)."], "host_crystal": {"space_group": "Fm-3m", "a_b_c_Å": {"HSE06": [4.202, 4.202, 4.202], "DD-r²SCAN": [4.166, 4.166, 4.166], "r²SCAN": [4.204, 4.204, 4.204]}, "volume_per_atom_Å3": {"HSE06": 9.27, "DD-r²SCAN": 9.04, "r²SCAN": 9.29}, "bulk_modulus_GPa": {"HSE06": 167, "DD-r²SCAN": 181, "r²SCAN": 167}, "elastic_constants_in_HSE06_GPa": {"C11": 306, "C12": 97, "C44": 155}, "band_gap_eV": {"HSE06": 6.55, "DD-r²SCAN": 8.94, "r²SCAN": 5.69}, "gap_under_pressure_meV_per_GPa": {"HSE06": 64.5, "DD-r²SCAN": 64.7, "r²SCAN": 61.2, "G₀W₀": 73.0}, "dipole_to_add_per_unit_charge_for_the_conduction_band_in_HSE06_eV": [10.8, 10.8, 10.8, 0.0, 0.0, 0.0]}, "states": [{"charge": 2, "net_spin_μB": 1, "structure_in_HSE06": {"point_group_within_0.04_Å": "mm2", "in_words": "One F has 1 Ti at 2.21 Å and 5 Mg at 2.21 to 2.23 Å, and lies on a site of O, which in the perfect crystal has 6 neighbours at a mean 2.10 Å. One Ti has 5 O at 1.99 to 2.08 Å and 1 F at 2.21 Å, and lies on a site of Mg, which in the perfect crystal has 6 neighbours at a mean 2.10 Å. The largest moments, in μB, are 0.85 on Ti.", "nearest_atoms_Å": ["Ti 0.00 0.00 -1.10", "F 0.00 0.00 1.10", "O -1.99 0.00 -0.98", "O 1.99 0.00 -0.98", "O 0.00 0.00 -3.10", "O 0.00 2.08 -1.00", "O 0.00 -2.08 -1.00", "Mg 0.00 0.00 3.32", "Mg -2.22 0.00 1.13", "Mg 2.21 0.00 1.13", "Mg 0.00 2.23 1.11", "Mg 0.00 -2.23 1.11"]}, "Bader_charges_and_volumes_in_HSE06": "F -0.94 e and 11.8 Å³; Ti +2.01 e and 7.9 Å³; the perfect host's Mg +1.74 e and 4.5 Å³; the perfect host's O -1.74 e and 14.1 Å³", "elastic_dipole_eV": {"HSE06": [5.2, 7.1, 6.7, 0.0, 0.0, 0.0], "DD-r²SCAN": [5.5, 7.5, 7.0, 0.0, 0.0, 0.0], "r²SCAN": [5.3, 7.4, 6.9, 0.0, 0.0, 0.0]}, "relaxation_volume_Å3": {"HSE06": 6.1, "DD-r²SCAN": 5.9, "r²SCAN": 6.3}, "relaxation_volume_with_the_Fermi_level_at_the_conduction_band_Å3": {"HSE06": 26.7, "DD-r²SCAN": 26.7, "r²SCAN": 25.9}, "slopes_of_the_formation_energy": {"meV_per_%_of_biaxial_strain": {"(0 0 1)": {"HSE06": -81, "DD-r²SCAN": -89, "r²SCAN": -85}, "(0 1 0)": {"HSE06": -74, "DD-r²SCAN": -80, "r²SCAN": -78}, "(1 0 0)": {"HSE06": -104, "DD-r²SCAN": -112, "r²SCAN": -110}}, "meV_per_%_of_strain_under_uniaxial_stress": {"[1 1 0], [1 -1 0]": {"HSE06": -38, "DD-r²SCAN": -42, "r²SCAN": -40}, "[1 0 -1], [1 0 1]": {"HSE06": -35, "DD-r²SCAN": -38, "r²SCAN": -37}, "[0 1 1], [0 1 -1]": {"HSE06": -50, "DD-r²SCAN": -53, "r²SCAN": -52}}}}, {"charge": 1, "net_spin_μB": 2, "structure_in_HSE06": {"point_group_within_0.04_Å": "4mm", "in_words": "One Ti has 5 O at 2.13 to 2.16 Å, 1 F at 2.24 Å and 12 Mg at 2.97 to 3.07 Å, and lies on a site of Mg, which in the perfect crystal has 6 neighbours at a mean 2.10 Å. One F has 5 Mg at 2.10 to 2.22 Å and 1 Ti at 2.24 Å, and lies on a site of O, which in the perfect crystal has 6 neighbours at a mean 2.10 Å. The largest moments, in μB, are 1.61 on Ti.", "nearest_atoms_Å": ["Ti 0.00 1.12 0.00", "F 0.00 -1.12 0.00", "Mg 0.00 -3.22 0.00", "O 0.00 1.08 2.13", "O 0.00 1.08 -2.13", "O 2.13 1.08 0.00", "O -2.13 1.08 0.00", "O 0.00 3.27 0.00", "Mg -2.22 -1.01 0.00", "Mg 0.00 -1.01 -2.22", "Mg 0.00 -1.01 2.22", "Mg 2.22 -1.01 0.00", "Mg 0.00 3.22 2.10", "Mg 2.10 3.22 0.00", "Mg 0.00 3.22 -2.10", "Mg -2.10 3.22 0.00", "Mg -2.12 1.10 2.12", "Mg 2.12 1.10 2.12", "Mg -2.12 1.10 -2.12", "Mg 2.12 1.10 -2.12"]}, "Bader_charges_and_volumes_in_HSE06": "Ti +1.51 e and 9.7 Å³; F -0.96 e and 11.8 Å³", "elastic_dipole_eV": {"HSE06": [5.7, 5.7, 5.7, 0.0, 0.0, 0.0], "DD-r²SCAN": [6.4, 6.1, 6.4, 0.0, 0.0, 0.0], "r²SCAN": [5.7, 5.8, 5.7, 0.0, 0.0, 0.0]}, "relaxation_volume_Å3": {"HSE06": 5.5, "DD-r²SCAN": 5.6, "r²SCAN": 5.5}, "relaxation_volume_with_the_Fermi_level_at_the_conduction_band_Å3": {"HSE06": 15.8, "DD-r²SCAN": 15.9, "r²SCAN": 15.3}, "slopes_of_the_formation_energy": {"meV_per_%_of_biaxial_strain": {"(0 0 1), (0 1 0), (1 0 0)": {"HSE06": -78, "DD-r²SCAN": -88, "r²SCAN": -80}}, "meV_per_%_of_strain_under_uniaxial_stress": {"[1 1 0], [1 -1 0], [1 0 -1], [0 1 1], [1 0 1], [0 1 -1]": {"HSE06": -37, "DD-r²SCAN": -41, "r²SCAN": -38}}}}, {"charge": 0, "net_spin_μB": 3, "structure_in_HSE06": {"point_group_within_0.04_Å": "m", "in_words": "One Ti has 5 O at 2.22 to 2.23 Å, 1 F at 2.27 Å and 12 Mg at 2.92 to 3.04 Å, and lies on a site of Mg, which in the perfect crystal has 6 neighbours at a mean 2.10 Å. One F has 3 Mg at 2.00 to 2.04 Å and 1 Ti at 2.27 Å, and lies 0.37 Å from a site of O, which in the perfect crystal has 6 neighbours at a mean 2.10 Å. The largest moments, in μB, are 2.10 on Ti.", "nearest_atoms_Å": ["Ti 0.12 1.12 0.12", "F -0.12 -1.12 -0.12", "Mg 0.07 -3.11 0.07", "Mg -2.14 -0.91 0.08", "Mg 0.08 -0.91 -2.14", "O 0.08 1.17 -2.10", "O -2.10 1.17 0.08", "O 0.08 1.25 2.34", "O 2.34 1.25 0.08", "O 0.11 3.35 0.10", "Mg 0.10 -0.84 2.29", "Mg 2.29 -0.84 0.10", "Mg 2.18 1.21 2.18", "Mg -2.00 1.20 2.18", "Mg 2.19 1.20 -2.00", "Mg 0.09 3.30 2.20", "Mg 2.20 3.30 0.09", "Mg -2.01 1.19 -2.01", "Mg 0.09 3.28 -2.00", "Mg -2.00 3.28 0.09"]}, "Bader_charges_and_volumes_in_HSE06": "Ti +0.99 e and 12.1 Å³; F -1.00 e and 11.5 Å³", "elastic_dipole_eV": {"HSE06": [9.8, 6.2, 9.8, 2.5, 1.0, 2.5], "DD-r²SCAN": [9.0, 6.0, 9.0, 0.0, 0.0, 0.0], "r²SCAN": [10.0, 6.3, 10.0, 2.7, 1.3, 2.7]}, "relaxation_volume_Å3": {"HSE06": 8.2, "DD-r²SCAN": 7.1, "r²SCAN": 8.4}, "slopes_of_the_formation_energy": {"meV_per_%_of_biaxial_strain": {"(0 0 1), (1 0 0)": {"HSE06": -98, "DD-r²SCAN": -96, "r²SCAN": -101}, "(0 1 0)": {"HSE06": -156, "DD-r²SCAN": -144, "r²SCAN": -162}}, "meV_per_%_of_strain_under_uniaxial_stress": {"[1 1 0], [0 1 1]": {"HSE06": -73, "DD-r²SCAN": -45, "r²SCAN": -77}, "[1 -1 0], [0 1 -1]": {"HSE06": -20, "DD-r²SCAN": -45, "r²SCAN": -20}, "[1 0 -1]": {"HSE06": -63, "DD-r²SCAN": -67, "r²SCAN": -63}, "[1 0 1]": {"HSE06": -85, "DD-r²SCAN": -67, "r²SCAN": -91}}}}], "levels": [{"transition": "(+2/+1)", "above_the_valence_band_eV": {"HSE06": 4.26, "DD-r²SCAN": 5.19, "r²SCAN": 3.52}, "growth_of_its_distance_from_the_valence_band_meV_per_GPa": {"HSE06": -4, "DD-r²SCAN": -2, "r²SCAN": -5}, "growth_of_its_distance_from_the_conduction_band_meV_per_GPa": {"HSE06": 68, "DD-r²SCAN": 67, "r²SCAN": 66}}, {"transition": "(+1/0)", "above_the_valence_band_eV": {"HSE06": 6.23, "DD-r²SCAN": 7.51, "r²SCAN": 5.32}, "growth_of_its_distance_from_the_valence_band_meV_per_GPa": {"HSE06": 17, "DD-r²SCAN": 9, "r²SCAN": 18}, "growth_of_its_distance_from_the_conduction_band_meV_per_GPa": {"HSE06": 47, "DD-r²SCAN": 55, "r²SCAN": 43}}], "agreement_of_the_methods": "Each of the defect's volumes and slopes has 3 methods. Of the 23 that aren't close to zero, they agree on every sign, and their range is a median 8% of the largest size. They agree on the order of the charges' volumes.", "series_in_HSE06": {"hydrostatic_pressure": {"volume_change_%": [-1.5, 0.0, 1.5], "pressure_GPa": [2.59, 0.0, -2.42], "band_gap_eV": [6.718, 6.554, 6.395], "charge_+2": {"change_in_formation_energy_meV": [96, 0, -93], "the_same_at_the_conduction_band_meV": [423, 0, -412], "mean_distance_from_F_to_its_1_nearest_Ti_Å": [2.199, 2.21, 2.221], "mean_distance_from_Ti_to_its_5_nearest_O_Å": [2.02, 2.026, 2.033]}, "charge_+1": {"change_in_formation_energy_meV": [87, 0, -85], "the_same_at_the_conduction_band_meV": [251, 0, -244], "mean_distance_from_Ti_to_its_5_nearest_O_Å": [2.124, 2.134, 2.143], "mean_distance_from_F_to_its_5_nearest_Mg_Å": [2.181, 2.195, 2.208]}, "charge_0": {"change_in_formation_energy_meV": [119, 0, -131], "mean_distance_from_Ti_to_its_5_nearest_O_Å": [2.221, 2.224, 2.231], "mean_distance_from_F_to_its_3_nearest_Mg_Å": [2.136, 2.029, 2.022]}, "(+2/+1)_above_the_valence_band_eV": [4.251, 4.259, 4.267], "(+1/0)_above_the_valence_band_eV": [6.266, 6.235, 6.188]}, "biaxial_strain_on_(0 0 1)_unless_another_is_named": {"strain_%": [-2.0, -1.0, 0.0, 1.0, 2.0], "stress_GPa": [-7.76, -3.63, 0.0, 3.2, 6.02], "volume_change_per_unit_strain": 1.36, "band_gap_eV": [6.792, 6.671, 6.554, 6.392, 6.232], "rise_of_the_valence_top_beyond_its_mean_slope_meV": [51, 29, 0, 15, 28], "charge_+2": {"plane": ["(0 1 0)", "(0 1 0)", null, "(1 0 0)", "(1 0 0)"], "change_in_formation_energy_meV": [248, 130, 0, -73, -148], "the_same_at_the_conduction_band_meV": [723, 363, 0, -397, -792], "mean_distance_from_F_to_its_1_nearest_Ti_Å": [2.172, 2.191, 2.21, 2.229, 2.248], "mean_distance_from_Ti_to_its_5_nearest_O_Å": [2.018, 2.023, 2.026, 2.032, 2.038]}, "charge_+1": {"plane": ["(0 0 1)", "(0 0 1)", null, "(0 1 0)", "(0 1 0)"], "change_in_formation_energy_meV": [221, 110, 0, -60, -114], "the_same_at_the_conduction_band_meV": [458, 226, 0, -222, -437], "mean_distance_from_Ti_to_its_5_nearest_O_Å": [2.119, 2.127, 2.134, 2.146, 2.157], "mean_distance_from_F_to_its_5_nearest_Mg_Å": [2.176, 2.185, 2.195, 2.212, 2.23]}, "charge_0": {"plane": ["(0 0 1)", "(0 0 1)", null, "(0 1 0)", "(0 1 0)"], "change_in_formation_energy_meV": [194, 97, 0, -160, -327], "mean_distance_from_Ti_to_its_5_nearest_O_Å": [2.213, 2.222, 2.224, 2.234, 2.246], "mean_distance_from_F_to_its_3_nearest_Mg_Å": [2.067, 2.079, 2.029, 2.009, 2.001]}, "(+2/+1)_above_the_valence_band_eV": [4.232, 4.238, 4.259, 4.272, 4.292], "(+1/0)_above_the_valence_band_eV": [6.208, 6.222, 6.235, 6.134, 6.022]}, "uniaxial_stress_along_[1 1 0]_unless_another_is_named": {"strain_%": [-1.0, 0.0, 1.0], "stress_GPa": [-3.36, 0.0, 3.15], "volume_change_per_unit_strain": 0.65, "band_gap_eV": [6.59, 6.554, 6.438], "rise_of_the_valence_top_beyond_its_mean_slope_meV": [33, 0, 45], "charge_+2": {"direction": ["[1 0 -1]", null, "[0 1 1]"], "change_in_formation_energy_meV": [100, 0, 41], "the_same_at_the_conduction_band_meV": [171, 0, -192], "mean_distance_from_F_to_its_1_nearest_Ti_Å": [2.201, 2.21, 2.219], "mean_distance_from_Ti_to_its_5_nearest_O_Å": [2.025, 2.026, 2.029]}, "charge_+1": {"change_in_formation_energy_meV": [68, 0, 7], "the_same_at_the_conduction_band_meV": [104, 0, -109], "mean_distance_from_Ti_to_its_5_nearest_O_Å": [2.131, 2.134, 2.137], "mean_distance_from_F_to_its_5_nearest_Mg_Å": [2.19, 2.195, 2.2]}, "charge_0": {"direction": ["[1 -1 0]", null, "[1 0 1]"], "change_in_formation_energy_meV": [18, 0, -93], "mean_distance_from_Ti_to_its_5_nearest_O_Å": [2.22, 2.224, 2.228], "mean_distance_from_F_to_its_3_nearest_Mg_Å": [2.023, 2.029, 2.008]}, "(+2/+1)_above_the_valence_band_eV": [4.228, 4.259, 4.225], "(+1/0)_above_the_valence_band_eV": [6.185, 6.235, 6.135]}}, "run_times": ["HSE06 relaxation and search for lower states of the perfect supercell, in the DFT code (160 atoms): 27 s on one H100.", "HSE06 relaxation and search for lower states, in the DFT code, 3 runs (160 atoms): 36 to 40 s each on one H100.", "HSE06 relaxations and searches for lower states under strain of the perfect supercell, in the DFT code, 2 runs (160 atoms): 40 to 42 s each on one H100.", "HSE06 relaxations and searches for lower states under strain of the perfect supercell, in the DFT code, 7 runs (160 atoms): 38 to 85 s each on one H200.", "HSE06 relaxations and searches for lower states under strain, in the DFT code, 3 runs (160 atoms): 233 to 305 s each on one H100.", "DD-r²SCAN relaxation and search for lower states of the perfect supercell, in the DFT code (160 atoms): 33 s on one H200.", "DD-r²SCAN relaxation and search for lower states, in the DFT code, 3 runs (160 atoms): 53 to 59 s each on one H100.", "r²SCAN relaxation and search for lower states of the perfect supercell, in the DFT code (160 atoms): 104 s on 8 vCPUs (AMD EPYC).", "r²SCAN relaxation and search for lower states, in the DFT code, 3 runs (160 atoms): 258 to 344 s each on 8 vCPUs (AMD EPYC 9755)."]}